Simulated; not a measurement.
{"series": "Core-level shifts of the host's atoms around a guest on a site of O next to Ti on a site of Hf in hafnon, HfSiO₄", "what_changes": "the guest and the charge, and with them at times the shape or the kind of site", "about": "These values are gathered from the members' own records, and the series may have further members that aren't given here. A pair of members is compared in the methods that have both. The methods disagree on it if two put it in opposite orders, each by more than any stated margin, and it's otherwise too close to tell if one is within that margin. Signs are counted likewise. A percentage is null where the mean size is within the margin. Agreement between methods doesn't show that they're right.", "quantities": [{"quantity": "the Hf 4f shift of the defect's own Hf, or else of the one whose bonds it changes most, or if our count of bonds finds none, of the one within 5.5 Å that has the largest initial-state shift, against its own site in the perfect crystal (or, if it's on none, the mean of the sites), in eV", "methods_and_checks": ["Each is a ΔSCF shift in VASP, with a whole core hole, on r²SCAN's structure in a cell of 180 sites, and is positive for a higher binding energy. A small v is a vacancy. This method missed its lab check: r²SCAN's shifts of hosts' atoms were a mean 56% off those measured for the same bonds at surfaces, at interfaces and in films, mostly too large at charged defects and too small at neutral ones, and its shifts of guests were 89% off. That of Si–H in silicon had the wrong sign, and no metal's line was checked. In our tests on a few gas molecules, this PAW file for Hf, with its frozen core, made Hf 4f shifts from the HfO₂ molecule's line about 0.3 eV (19%) larger than all-electron ΔSCF's in PySCF."], "members": [{"member": "F_O–Ti_Hf(+1)", "note": "The Hf is on or near a site of its own, 2.2 Å from the nearest part of the defect, and has 7 O at 2.04 to 2.33 Å and 1 F at 2.22 Å.", "r²SCAN": 0.54, "HSE06": 0.56, "PBEsol": 0.53}, {"member": "N_O–Ti_Hf(-1)", "note": "The Hf is on or near a site of its own, 2.2 Å from the nearest part of the defect, and has 7 O at 2.10 to 2.30 Å and 1 N at 2.25 Å.", "r²SCAN": -0.61, "HSE06": -0.62, "PBEsol": -0.58}], "agreement": {"margin": 0.1, "all methods": {"on_each_member's_sign": {"agree": 2, "disagree": 0}, "on_each_pair's_order": {"agree": 1, "disagree": 0}}, "HSE06 against r²SCAN": {"on_each_member's_sign": {"agree": 2, "disagree": 0}, "on_each_pair's_order": {"agree": 1, "disagree": 0}, "mean_difference": 0.005, "mean_absolute_difference_as_percent_of_the_mean_size": 2.6, "mean_absolute_difference_in_changes_between_members_as_percent_of_their_mean_size": 2.6}, "PBEsol against r²SCAN": {"on_each_member's_sign": {"agree": 2, "disagree": 0}, "on_each_pair's_order": {"agree": 1, "disagree": 0}, "mean_difference": 0.01, "mean_absolute_difference_as_percent_of_the_mean_size": 3.5, "mean_absolute_difference_in_changes_between_members_as_percent_of_their_mean_size": 3.5}}}]}